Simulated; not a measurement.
{"formula": "GdCl2F", "space_group": "C2/c", "property": "altermagnetism and spin splitting", "method": {"name": "r²SCAN", "program": "dft", "known_error": "Its classing of a given order agreed with a second analysis for all 137 antiferromagnets in our tests, so it is as sure as the calculated order and structure."}, "notes": ["These values belong to the calculated collinear order, which may well not be the real one, and another order would have others.", "The remaining notes are on the crystal's structure and ground state.", "The gap of a halide in r²SCAN is typically 25 to 35% too narrow, by our tests.", "r²SCAN can choose the wrong magnetic order, or give one to a crystal that really has none."], "caution": "The crystal's structure or ground state is in some doubt; see the notes after the results.", "values": {"is_altermagnet": false, "largest_spin_moment_within_a_sphere_μB": 6.84}, "structure": {"cell": {"a": 8.954, "b": 5.867, "c": 6.897, "beta": 109.81}, "sites": [["Gd", "4e", 0, 0.2333, 0.25], ["Cl", "8f", 0.1898, 0.4728, 0.6062], ["F", "4a", 0, 0, 0]], "relaxed_in": "r²SCAN", "starting_structure": "a guess, made by putting other elements into another crystal's structure, and relaxing or resizing it with learned potentials"}, "ground_state": {"method": "r²SCAN", "program": "dft", "energy_above_hull_meV_per_atom": 0, "magnetic_order": "antiferromagnetic", "kind_of_order_is_decided_in_this_method": false}, "notes_on_the_results": {"notes": ["In the calculated order, spins are opposed in all of the Gd–Gd pairs at 4.40 Å and in half at 4.64 Å. The real crystal's pattern can be another.", "It isn't an altermagnet, since a translation takes one spin's atoms to the other's, which makes the two spins' bands the same at every k-point. None of the orders that were searched is one.", "The remaining notes are on the crystal's structure and ground state.", "The magnetic order is undecided, since the lowest states are too close to rank with confidence.", "The gap depends on the order: in r²SCAN and on the same k-points, another state, with a net moment of 7.0 μB per formula unit, has a gap that is 0.06 eV narrower."]}}